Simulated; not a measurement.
{"title": "Ordered monolayers of R–NH₂ (R = octyl) on bare monoclinic HfO₂(-111)", "method": "Plane-wave PAW DFT in VASP 6.6.1, at 0 K with no vibrations. rev-vdW-DF2 relaxed the structures, and r²SCAN+rVV10, optB88-vdW and BEEF-vdW are single points on those. The three vdW-DFs use VASP's recommended PAW datasets at 500 eV, and r²SCAN+rVV10 harder ones at 600 eV. The single points have real-space projectors, a dipole correction and on a metal a finer mesh of k-points than the relaxations. Smearing is Gaussian, of 0.15 eV on a metal and otherwise 0.03, and energies are extrapolated to none. At each density, rigid molecules with extended chains were packed from random starts, the learned potential PET-MAD-S with D3 relaxed and varied the best of those, and DFT relaxed the lowest few. The free molecule is the lowest of up to four conformers, with its chain extended. A second search on the potential began from the lowest arrangements of the heads and their protons that it had found with ethyl tails.", "known_errors": "This kind of calculation missed our marks against measured monolayers, each of which was compared at its measured density, or else at the one with the lowest energy per molecule. For 33 layers the change of work function was off by 0.5 to 0.6 eV (69 to 87%, by the functional), mostly too negative, which is about as poor as guessing one value. Only 8 of those were measured from a clean face, and there rev-vdW-DF2 was off by 0.4 eV (56%). The tilts of 22 were off by 23° (109%), mostly too large. The thicknesses of 13 were off by 18%, and the densities of 18 by 19%, both mostly too small. The energies are unchecked. A second, harder search of 55 random layers found a packing over 0.1 eV lower for 3 of them, by up to 0.3 eV (16%). It moved their changes of work function, which depend strongly on the packing, by about 0.14 eV (12%) on average, and by up to 1.6 eV. Finer k-points moved 16 layers' energies by at most 0.02 eV (0.3% on average). The layer is a perfect crystal with at most three molecules in its cell, on a flat face. So small a cell can space the heads unevenly, which overstates a layer's crowding. A real layer has disordered chains, domains and pinholes, and may rebuild the face, as thiolates do on Cu, Ag and Au by binding adatoms. The search started from the stated form of the head, with acidic protons free to move, so another form may be lower. No barrier to forming the layer, or to its falling apart, was calculated. The energies leave out the entropy that a gas loses on binding, and any solvent, so they don't by themselves say which density forms. ", "face": {"name": "bare monoclinic HfO₂(-111)", "made": "The slab was cut from the bulk crystal, with 3 trilayers, of which the lowest is held. Its back is bare and relaxed. It keeps the lattice constants of r²SCAN+rVV10, and was relaxed again in each layer's own cell."}, "molecule": {"formula": "C₈H₁₉N", "smiles": "NCCCCCCCC", "R": "octyl"}, "equation": "R–NH₂ → RNH₂*", "notation": "* marks what is on the face, and a negative energy is downhill from the clean face and the gas. A tilt is from the face's normal, and the thickness runs from the clean face's highest atom to each molecule's highest, both other than H, and is averaged over the cell's molecules. The change of work function is that of the vacuum level over the face, against that under the slab. It leaves out band bending.", "layers": [{"molecules_per_nm²": 4.58, "area_per_molecule_Å²": 21.8, "molecules_in_the_cell": 2, "k_points": "3×3", "energy_of_the_equation_per_molecule_eV": {"rev-vdW-DF2": -1.62, "r²SCAN+rVV10": -1.74, "optB88-vdW": -1.95, "BEEF-vdW": -1.14}, "energy_per_area_in_rev-vdW-DF2_eV_per_nm²": -7.4, "change_of_work_function_eV": {"rev-vdW-DF2": -2.72, "r²SCAN+rVV10": -2.74, "optB88-vdW": -2.73, "BEEF-vdW": -2.7}, "tilt_of_each_tail_degrees": [32, 41], "thickness_Å": 9.5, "gauche_bonds_within_the_cell's_tails": 0, "each_molecule's_bonds_to_the_face_Å": ["N–Hf 2.47", "N–Hf 2.38"], "packings_relaxed_with_the_potential": 240, "DFT's_other_packings_above_it_eV_per_molecule": [0.01, 0.08]}, {"molecules_per_nm²": 2.29, "area_per_molecule_Å²": 43.7, "molecules_in_the_cell": 1, "k_points": "3×3", "energy_of_the_equation_per_molecule_eV": {"rev-vdW-DF2": -1.97, "r²SCAN+rVV10": -2.12, "optB88-vdW": -2.3, "BEEF-vdW": -1.57}, "energy_per_area_in_rev-vdW-DF2_eV_per_nm²": -4.5, "change_of_work_function_eV": {"rev-vdW-DF2": -1.51, "r²SCAN+rVV10": -1.52, "optB88-vdW": -1.51, "BEEF-vdW": -1.5}, "tilt_of_each_tail_degrees": [70], "thickness_Å": 5.0, "gauche_bonds_within_the_cell's_tails": 0, "each_molecule's_bonds_to_the_face_Å": ["N–Hf 2.36"], "packings_relaxed_with_the_potential": 240, "DFT's_other_packings_above_it_eV_per_molecule": [0.0, 0.06]}], "between_the_densities": {"molecules_per_nm²_with_the_lowest_energy_per_molecule": {"rev-vdW-DF2": 2.29, "r²SCAN+rVV10": 2.29, "optB88-vdW": 2.29, "BEEF-vdW": 2.29}, "one_density_is_within_0.05_eV_of_the_lowest_in_every_method": true, "energy_of_each_added_molecule_eV": {"from 2.29 to 4.58 per nm²": {"rev-vdW-DF2": -1.3, "r²SCAN+rVV10": -1.4, "optB88-vdW": -1.6, "BEEF-vdW": -0.7}}, "note": "An added molecule's energy is a small difference between two layers, which magnifies their errors several times."}, "structure_of_one_layer": {"molecules_per_nm²": 4.58, "cell_Å": [[6.265, 3.678, 0.0], [-5.605, 3.678, 0.0], [0.0, 0.0, 42.0]], "atoms_Å": ["O -3.95 3.17 1.00 held", "O 4.99 4.09 1.45 held", "O -1.22 4.18 1.55 held", "Hf -2.43 2.31 1.90 held", "O 2.56 4.31 1.95 held", "Hf 3.79 2.56 2.16 held", "Hf 0.65 3.77 2.45 held", "O 1.77 1.99 2.14 held", "Hf -5.03 3.99 2.42 held", "O 0.22 5.78 2.94 held", "O -0.57 2.21 3.15 held", "O -3.36 3.06 3.49 held", "O 3.74 2.90 4.13", "O 1.04 3.86 4.50", "O 0.23 0.27 4.74", "Hf -0.12 5.71 5.04", "O -1.39 4.11 5.18", "Hf -0.29 2.26 5.30", "Hf -3.33 3.54 5.50", "O -2.22 1.68 5.60", "Hf 2.79 3.75 5.75", "O 1.75 1.85 6.04", "O 1.62 5.60 6.26", "O 4.51 2.85 6.65", "O -0.26 2.76 7.32", "O -3.03 3.60 7.63", "O 2.42 3.69 7.84", "Hf 1.39 1.79 8.30", "O -5.41 3.79 8.50", "Hf 1.97 5.69 8.29", "Hf 4.44 3.25 8.67", "O 0.11 5.14 8.98", "Hf -1.23 3.49 8.96", "O -2.46 1.65 9.22", "O -2.37 5.39 9.32", "O 0.31 2.48 9.84", "N -1.69 3.66 11.39", "C -3.03 3.79 11.99", "C -3.04 4.02 13.50", "C -4.46 4.16 14.09", "C -4.48 4.36 15.61", "C -5.89 4.43 16.21", "C -5.89 4.56 17.74", "C -7.29 4.62 18.35", "C -7.27 4.63 19.88", "H -1.13 4.49 11.59", "H -1.16 2.87 11.78", "H -3.59 2.86 11.74", "H -3.55 4.61 11.47", "H -2.52 3.19 14.01", "H -2.46 4.93 13.74", "H -5.05 3.26 13.83", "H -4.97 5.01 13.59", "H -3.93 3.53 16.09", "H -3.92 5.27 15.87", "H -6.44 5.28 15.77", "H -6.46 3.53 15.93", "H -5.32 5.46 18.04", "H -5.33 3.71 18.18", "H -7.88 3.75 18.00", "H -7.82 5.51 17.98", "H -6.69 5.49 20.27", "H -6.79 3.72 20.28", "H -8.28 4.68 20.30", "N 5.02 3.60 10.96", "C 3.77 3.68 11.72", "C 3.82 3.96 13.22", "C 2.38 4.09 13.71", "C 2.19 4.29 15.21", "C 0.70 4.37 15.55", "C 0.39 4.53 17.03", "C -1.12 4.55 17.29", "C -1.49 4.62 18.77", "H 5.54 4.49 10.87", "H 5.66 2.88 11.30", "H 3.21 2.75 11.54", "H 3.17 4.47 11.23", "H 4.34 3.14 13.75", "H 4.39 4.88 13.43", "H 1.82 3.19 13.40", "H 1.90 4.93 13.17", "H 2.67 3.47 15.77", "H 2.70 5.21 15.54", "H 0.24 5.20 14.98", "H 0.21 3.45 15.17", "H 0.85 5.46 17.42", "H 0.85 3.70 17.60", "H -1.57 3.65 16.84", "H -1.56 5.41 16.75", "H -1.08 5.53 19.24", "H -1.10 3.76 19.32", "H -2.59 4.64 18.91"]}, "run_times": ["rev-vdW-DF2 relaxation of a molecule in VASP, with the learned potential PET-MAD-S choosing the steps, 2 runs (28 atoms): 209 to 240 s each on 32 vCPUs (AMD EPYC, Intel Xeon).", "single points of a molecule in VASP, in rev-vdW-DF2, optB88-vdW, BEEF-vdW (28 atoms): 288 s on 32 vCPUs (AMD EPYC).", "single points of a molecule in VASP, in r²SCAN+rVV10 (28 atoms): 267 s on 32 vCPUs (AMD EPYC).", "search over packings with the learned potential PET-MAD-S and D3, 6 runs (56 to 92 atoms): 230 to 460 s each on 32 vCPUs (AMD EPYC, Intel Xeon).", "rev-vdW-DF2 relaxation in VASP, with the learned potential PET-MAD-S choosing the steps, 6 runs (64 to 92 atoms): 594 to 7,262 s each on 32 vCPUs (AMD EPYC).", "rev-vdW-DF2 relaxation in VASP, with the learned potential PET-MAD-S choosing the steps, 3 runs (36 atoms): 893 to 1,187 s each on 16 vCPUs (AMD EPYC, Intel Xeon).", "single points in VASP, in rev-vdW-DF2, optB88-vdW, BEEF-vdW, 2 runs (64 to 92 atoms): 434 to 1,145 s each on 32 vCPUs (AMD EPYC).", "single points in VASP, in r²SCAN+rVV10, 3 runs (36 to 92 atoms): 738 to 1,212 s each on 32 vCPUs (AMD EPYC).", "single points in VASP, in rev-vdW-DF2, with spin, 2 runs (64 to 92 atoms): 472 to 682 s each on 32 vCPUs (AMD EPYC).", "single points in VASP, in rev-vdW-DF2, optB88-vdW, BEEF-vdW (36 atoms): 1,134 s on 16 vCPUs (AMD EPYC).", "search over packings with the learned potential PET-MAD-S and D3, 6 runs (46 to 64 atoms): 215 to 437 s each on 16 vCPUs (AMD EPYC, Intel Xeon)."]}